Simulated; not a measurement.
{"series": "180° walls in monolayers of SnS's type, with X and Se above, X and Te below", "what_changes": "the element X", "about": "These values are gathered from the members' own records, and the series may have further members that aren't given here. A pair of members is compared in the methods that have both. The methods disagree on it if two put it in opposite orders, each by more than any stated margin, and it's otherwise too close to tell if one is within that margin. Signs are counted likewise. A percentage is null where the mean size is within the margin. Agreement between methods doesn't show that they're right.", "quantities": [{"quantity": "the lower wall's energy in the wider stripes, in meV/Å", "methods_and_checks": ["Plane-wave PAW DFT in VASP, for free-standing layers with static nuclei, each in its method's own structure. Each layer's type of structure is assumed, and it may never have been made in that form. These walls weren't checked against measurements."], "members": [{"member": "Pb₂SeTe (Pb and Se above, Pb and Te below)", "note": "Its own record lists a doubt.", "r²SCAN+rVV10": 7.22}, {"member": "Sn₂SeTe (Sn and Se above, Sn and Te below)", "note": "Its own record lists a doubt.", "r²SCAN+rVV10": 42.16, "PBEsol": 9.65, "LDA": 8.82}]}]}